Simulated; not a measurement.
{"formula": "Sr6AlRu2O12", "space_group": "C2/m", "property": "phonon spectrum", "method": {"name": "harmonic phonons by finite displacements in r²SCAN", "program": "The DFT code for the forces and phonopy 4.13 for the interpolation, with our own scripts for the force constants and sums", "known_error": "In our tests on crystals that r²SCAN makes magnetic metals, the highest optical frequency at Γ, without any longitudinal shift, was typically 4% from the measured one and at worst 19% (12 crystals), but it gave a stable ferromagnet (hcp Co) a large imaginary mode in two programs."}, "notes": ["The force constants are from frozen waves at 6 distinct wavevectors, on a superlattice that is at least 10 Å across.", "The electrons are smeared by 0.15 eV, which weakens any anomaly that comes from the Fermi surface.", "The sums over the modes are given whether or not the crystal survives to each temperature, and leave out anharmonicity, thermal expansion, the electrons' part and the spins' part.", "The k-points can move a metal's low modes far: in our tests a denser mesh raised one by half in one metal, and made a large imaginary one real in another.", "The spectrum is that of this magnetic state, and weak moments that the real metal lacks could hide an instability.", "An instability that the Fermi surface causes between the calculated wavevectors could be missed, as could a weak one to a uniform strain.", "The Debye temperature is that of a Debye spectrum with the same mean frequency, and can lie far from the usual one, which rests on the sound waves.", "The dispersion's lines are in the reciprocal axes of the conventional cell, and run from Γ up to the wave that doubles the primitive cell. A point with * is interpolated, which is least sure for the lowest branches, and can make a real mode imaginary.", "Wavevectors q are in the reciprocal axes of the conventional cell.", "The remaining notes are on the crystal's structure and ground state.", "Without a U, r²SCAN can turn an insulating oxide or halide with moments into a metal.", "r²SCAN can give a metal moments that are too large, or that the real one lacks, and can choose the wrong order."], "caution": "Some of these results are doubtful; see the notes after them.", "structure": {"cell": {"a": 16.469, "b": 5.469, "c": 6.824, "beta": 113.68}, "sites": [["Sr", "4i", 0.1144, 0, 0.7065], ["Sr", "4i", 0.2106, 0, 0.2863], ["Sr", "4i", 0.4521, 0, 0.7139], ["Al", "2a", 0, 0, 0], ["Ru", "4i", 0.3353, 0, 0.0003], ["O", "4e", 0.25, 0.25, 0], ["O", "4i", 0.0519, 0, 0.3106], ["O", "4i", 0.2807, 0, 0.681], ["O", "4i", 0.3868, 0, 0.3183], ["O", "8j", 0.0816, 0.2475, -0.0004]], "relaxed_in": "r²SCAN", "starting_structure": "a guess, made by putting other elements into another crystal's structure, and relaxing or resizing it with learned potentials"}, "values": {"has_imaginary_modes": false, "highest_frequency_cm-1": 782, "optical_frequencies_at_gamma_cm-1": [97, 109, 112, 118, 119, 119, 123, 126, 126, 127, 153, 154, 156, 157, 160, 160, 162, 179, 182, 182, 196, 204, 206, 208, 242, 250, 254, 264, 267, 269, 275, 280, 284, 294, 306, 310, 353, 354, 354, 359, 372, 381, 392, 406, 419, 423, 434, 435, 445, 487, 502, 517, 526, 531, 576, 638, 644, 697, 708, 782], "frequencies_at_zone_boundary_cm-1": {"q = (1, 0, 0)": [69, 71, 74, 76, 107, 109, 111, 113, 118, 120, 123, 124, 125, 127, 131, 146, 148, 154, 170, 172, 172, 173, 183, 200, 209, 213, 217, 222, 224, 234, 247, 261, 274, 279, 294, 296, 304, 311, 313, 330, 346, 348, 367, 368, 382, 392, 406, 416, 435, 437, 441, 446, 485, 498, 504, 557, 562, 565, 621, 673, 679, 697, 777], "q = (0, 0, 1/2)": [71, 72, 98, 100, 100, 103, 111, 113, 122, 129, 129, 130, 141, 143, 148, 156, 158, 162, 164, 171, 173, 177, 183, 189, 192, 194, 210, 239, 240, 251, 253, 255, 264, 282, 292, 294, 298, 307, 315, 342, 353, 353, 362, 371, 380, 395, 397, 413, 421, 433, 433, 449, 473, 485, 522, 523, 528, 617, 638, 644, 697, 708, 773], "q = (1, 0, 1/2)": [77, 86, 89, 95, 103, 104, 109, 113, 115, 122, 124, 126, 137, 138, 145, 146, 151, 157, 171, 171, 171, 173, 180, 188, 194, 199, 211, 223, 228, 228, 245, 257, 270, 287, 287, 304, 307, 312, 314, 329, 347, 347, 362, 372, 380, 398, 402, 427, 427, 432, 440, 445, 470, 485, 522, 562, 568, 580, 625, 672, 679, 697, 773], "q = (1/2, 1/2, 0)": [93, 97, 99, 99, 105, 108, 112, 114, 119, 122, 123, 127, 129, 137, 149, 150, 159, 160, 168, 172, 178, 178, 193, 204, 216, 221, 231, 246, 247, 259, 269, 269, 278, 282, 292, 305, 308, 311, 325, 343, 349, 351, 355, 361, 368, 395, 409, 409, 421, 437, 449, 456, 485, 498, 509, 516, 529, 566, 635, 665, 667, 688, 760], "q = (1/2, 1/2, 1/2)": [96, 97, 103, 106, 107, 107, 113, 114, 116, 119, 123, 126, 147, 150, 153, 154, 160, 163, 165, 166, 172, 179, 185, 204, 205, 211, 230, 231, 254, 262, 267, 273, 278, 283, 290, 307, 309, 311, 324, 342, 350, 354, 355, 363, 368, 388, 415, 418, 425, 435, 439, 456, 470, 479, 499, 541, 557, 566, 635, 665, 668, 686, 759]}, "dispersion_cm-1": {"(ζ, 0, 0)": {"ζ = 0": [0, 0, 0, 97, 109, 112, 118, 119, 119, 123, 126, 126, 127, 153, 154, 156, 157, 160, 160, 162, 179, 182, 182, 196, 204, 206, 208, 242, 250, 254, 264, 267, 269, 275, 280, 284, 294, 306, 310, 353, 354, 354, 359, 372, 381, 392, 406, 419, 423, 434, 435, 445, 487, 502, 517, 526, 531, 576, 638, 644, 697, 708, 782], "ζ = 1/2*": [37, 39, 67, 92, 103, 113, 114, 114, 115, 121, 123, 126, 131, 141, 149, 151, 155, 157, 164, 167, 169, 180, 184, 200, 206, 207, 208, 230, 235, 249, 254, 266, 273, 274, 283, 287, 304, 310, 318, 330, 352, 355, 360, 370, 388, 392, 406, 418, 429, 431, 436, 449, 486, 501, 511, 537, 544, 573, 632, 654, 692, 702, 780], "ζ = 1": [69, 71, 74, 76, 107, 109, 111, 113, 118, 120, 123, 124, 125, 127, 131, 146, 148, 154, 170, 172, 172, 173, 183, 200, 209, 213, 217, 222, 224, 234, 247, 261, 274, 279, 294, 296, 304, 311, 313, 330, 346, 348, 367, 368, 382, 392, 406, 416, 435, 437, 441, 446, 485, 498, 504, 557, 562, 565, 621, 673, 679, 697, 777]}, "(0, ζ, 0)": {"ζ = 0": [0, 0, 0, 97, 109, 112, 118, 119, 119, 123, 126, 126, 127, 153, 154, 156, 157, 160, 160, 162, 179, 182, 182, 196, 204, 206, 208, 242, 250, 254, 264, 267, 269, 275, 280, 284, 294, 306, 310, 353, 354, 354, 359, 372, 381, 392, 406, 419, 423, 434, 435, 445, 487, 502, 517, 526, 531, 576, 638, 644, 697, 708, 782], "ζ = 1/2*": [92, 93, 100, 100, 106, 108, 113, 113, 117, 124, 124, 127, 131, 139, 143, 152, 159, 163, 165, 174, 174, 181, 193, 206, 215, 221, 232, 246, 246, 258, 272, 273, 274, 290, 291, 296, 302, 316, 327, 341, 348, 355, 358, 359, 368, 395, 407, 409, 420, 442, 445, 458, 484, 495, 512, 516, 528, 566, 642, 649, 682, 682, 760], "ζ = 1": [69, 71, 74, 76, 107, 109, 111, 113, 118, 120, 123, 124, 125, 127, 131, 146, 148, 154, 170, 172, 172, 173, 183, 200, 209, 213, 217, 222, 224, 234, 247, 261, 274, 279, 294, 296, 304, 311, 313, 330, 346, 348, 367, 368, 382, 392, 406, 416, 435, 437, 441, 446, 485, 498, 504, 557, 562, 565, 621, 673, 679, 697, 777]}, "(0, 0, ζ)": {"ζ = 0": [0, 0, 0, 97, 109, 112, 118, 119, 119, 123, 126, 126, 127, 153, 154, 156, 157, 160, 160, 162, 179, 182, 182, 196, 204, 206, 208, 242, 250, 254, 264, 267, 269, 275, 280, 284, 294, 306, 310, 353, 354, 354, 359, 372, 381, 392, 406, 419, 423, 434, 435, 445, 487, 502, 517, 526, 531, 576, 638, 644, 697, 708, 782], "ζ = 1/4*": [44, 44, 86, 99, 104, 111, 113, 113, 119, 124, 126, 127, 131, 138, 152, 153, 156, 161, 163, 171, 178, 179, 190, 195, 202, 207, 207, 231, 244, 247, 257, 265, 267, 279, 287, 290, 298, 307, 312, 350, 354, 354, 360, 368, 379, 395, 406, 416, 422, 428, 438, 450, 477, 491, 519, 524, 530, 596, 638, 644, 697, 708, 778], "ζ = 1/2": [71, 72, 98, 100, 100, 103, 111, 113, 122, 129, 129, 130, 141, 143, 148, 156, 158, 162, 164, 171, 173, 177, 183, 189, 192, 194, 210, 239, 240, 251, 253, 255, 264, 282, 292, 294, 298, 307, 315, 342, 353, 353, 362, 371, 380, 395, 397, 413, 421, 433, 433, 449, 473, 485, 522, 523, 528, 617, 638, 644, 697, 708, 773]}}, "density_of_states": {"bin_width_cm-1": 40, "percent_of_modes": [0, 2, 13, 13, 11, 7, 7, 8, 6, 6, 7, 3, 4, 3, 2, 1, 3, 3, 0, 1]}, "mean_frequency_cm-1": 300, "mean_frequency_by_element_cm-1": {"Sr": 139, "Al": 377, "Ru": 264, "O": 380}, "debye_temperature_of_the_mean_frequency_K": 575, "widest_gap_cm-1": 50, "branch_groups": [{"branches": 62, "range_cm-1": [0, 708], "kinetic_energy_percent": {"O": 57, "Sr": 29}}, {"branches": 1, "range_cm-1": [758, 782], "kinetic_energy_percent": {"O": 96}}], "zero_point_energy_meV_per_atom": 55.8, "vibrational_free_energy_meV_per_atom": {"50 K": 56, "100 K": 54, "200 K": 43, "298 K": 24, "600 K": -74, "1000 K": -260}, "vibrational_entropy_J_per_K_mol_atoms": {"50 K": 1.4, "100 K": 5.8, "200 K": 15.1, "298 K": 22.7, "600 K": 38.3, "1000 K": 50.6}, "isochoric_heat_capacity_J_per_K_mol_atoms": {"50 K": 3.5, "100 K": 9.7, "200 K": 17.1, "298 K": 20.5, "600 K": 23.6, "1000 K": 24.4}, "isochoric_specific_heat_at_298_K_J_per_g_K": 0.454, "mean_on_site_force_constant_N_per_m": {"Sr": 114, "Al": 240, "Ru": 529, "O": 162}, "rms_displacement_along_one_axis_at_298_K_Å": {"Sr": 0.077, "Al": 0.063, "Ru": 0.053, "O": 0.087}, "rms_displacement_along_one_axis_at_0_K_Å": {"Sr": 0.039, "Al": 0.044, "Ru": 0.029, "O": 0.059}, "rms_displacement_by_axis_at_298_K_Å": {"Sr": {"a": 0.082, "b": 0.083, "c": 0.069}, "Al": {"a": 0.061, "b": 0.061, "c": 0.067}, "Ru": {"a": 0.051, "b": 0.053, "c": 0.056}, "O": {"a": 0.088, "b": 0.089, "c": 0.086}}}, "ground_state": {"method": "r²SCAN", "program": "dft", "energy_above_hull_meV_per_atom": 1, "magnetic_order": "antiferromagnetic", "kind_of_order_is_decided_in_this_method": false}, "notes_on_the_results": {"notes": ["The zone's boundary is listed only where a wave doubles the cell. The softest mode there has 56% of its kinetic energy on Sr, 25% on Ru and 19% on O, and moves the atoms mostly along c.", "It's calculated as a metal, without LO–TO splitting, so if the real crystal has a gap, the top of each band of modes may be too low.", "The forces are those of its calculated antiferromagnetic order at 0 K.", "The remaining notes are on the crystal's structure and ground state.", "The magnetic order is undecided, since the lowest states are too close to rank with confidence.", "The ground state leaves out spin–orbit coupling, which is strong on Ru, and can change or remove the moments, and with them the order and any gap."]}, "run_times": {"this_property": ["r²SCAN single point, 173 runs (spin-polarised): from 60 s (42 atoms, 96 k-points) to 4.6 min (84 atoms, 48 k-points) on 16 vCPUs, summing to 6.8 h.", "phonopy, phonon spectrum and thermal properties from given force constants (21 atoms): 4 s on 4 vCPUs (Intel Xeon).", "phonopy, phonon density of states from given force constants (21 atoms): 2 s on 4 vCPUs (Intel Xeon).", "phonopy, phonon dispersion from given force constants (21 atoms): 2 s on 4 vCPUs (Intel Xeon).", "Together these used 109 vCPU-hours."]}}